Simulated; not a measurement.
{"subject": "Diffusion of Cu's own atoms along the Σ9 (114)[1-10] symmetric tilt boundary of Cu (fcc)", "series": ["Solutes and the host's own atoms diffusing along the Σ9 (114)[1-10] symmetric tilt boundary of Cu (fcc), in which the moving element changes", "Diffusion of the host's own atoms along grain boundaries of Cu (fcc), in which the boundary changes", "Diffusion of the host's own atoms along the Σ9 (114)[1-10] symmetric tilt boundary of metals, in which the host changes"], "method": "Plane-wave PAW r²SCAN, at a cutoff of 450 eV, with no spin–orbit coupling, zero-point energy, tunnelling or entropy. The periodic cell has 216 sites and one defect, 10.1 Å from its images. Its size is fixed, as are the atoms at its second boundary, 11.5 Å away. The perfect crystal's cell has 108 sites, and meshes that are about as dense. A learned potential proposed the defect's forms and the hops between them, some of several atoms at once, within about 4.5 Å of the boundary. An optimiser of ours then relaxed on r²SCAN's forces the forms that might be lowest, and the forms and saddles of the lowest routes, aiming at 0.03 eV/Å, on 4 k-points and with a Gaussian smearing of 0.25 eV. Those runs had no spin. Each relaxed hop was traced from end to end, in steps that move no atom by more than about 1 Å, so a short one may have no points but its ends and its top. No frequencies were calculated. Each energy is a single point on 24 k-points, with a search for lower electronic states, extrapolated from a smearing of 0.15 eV. There the program solves a few k-points and interpolates to the rest, and the search's trials take a coarser mesh. The other methods are such single points on r²SCAN's deciding structures, on 24 k-points, scaled to their own volume of Cu: PBEsol (360 eV, lengths × 0.9964) and RPBE (360 eV, lengths × 1.0269). Lengths, charges and moments are r²SCAN's. A route is a chain of hops that carries the defect on without end, at least partly along the named direction, and its migration barrier is its highest point over that defect's lowest form. An activation energy adds the cost of forming that defect, with the host's atoms taken from or given to the perfect crystal.", "known_errors": "In random cases without a gap, a second search, twice as hard and on another potential, changed the easiest direction's value by 0.03 eV on average (2% of the mean value), and by over 0.1 eV in 4 of 32, and the other direction's by 0.02 eV on average (1% of the mean value), and by over 0.1 eV in 3 of 32. In tests, mostly of metals' grain boundaries, a new search in a cell of about twice the area changed the easiest direction's value by 0.15 eV on average (8% of the mean value), and by over 0.1 eV in 7 of 12, and the other direction's by 0.13 eV on average (6% of the mean value), and by over 0.1 eV in 3 of 11. One ordered boundary or interface at 0 K isn't a real one, which is more disordered and has many routes.", "lab_check": "This sort missed its lab check, of activation energies in metals. Differences between guests in one metal were off by 0.41 eV, or 148% of their measured size. Differences between metals' self-diffusion were off by 0.50 eV, or 54% of their measured size. Most guests' measurements are of the triple product, which includes segregation, and were compared with the route's top over the guest in the perfect crystal. The median of three of our higher-energy boundaries stood for a polycrystal. Each was taken in its easiest direction, though a real polycrystal needs the harder ones too.", "clean_boundary": {"method": "r²SCAN", "crystal": "fcc", "sigma": 9, "disorientation_deg": 38.94, "energy_J_m2": 0.664, "excess_volume_A": 0.12, "work_of_separation_J_m2": 3.12, "roomiest_hole_radius_A": 1.9, "roomiest_hole_radius_in_the_bulk_A": 1.79, "repeat_in_coincidence_cells": 1, "found_by": "A search of 12,279 trials on interatomic potentials, ranked by the learned PET-MAD, varied the grains' slide, the boundary's number of atoms and its repeat, at the crystal's composition. r²SCAN relaxed the lowest candidates, and this is the lowest of those that ended soundly, or the simplest that ties with it."}, "in_the_perfect_crystal": [{"defect": "the Cu vacancy", "searched": {"PET-MAD": {"starts": 5, "forms": 1, "paths": 1}, "r²SCAN": {"forms": 1, "paths": 1}}, "forms": [{"form": "A", "emptiest_Cu_site_before_it_was_emptied": {"neighbours_A": {"Cu": [2.53, 2.53, 2.53, 2.53, 2.53, 2.53, 2.53, 2.53, 2.53, 2.53, 2.53, 2.53]}, "next_atom_beyond_those_A": 3.58, "Voronoi_volume_A3": 11.4}, "nearest_atom_to_that_site_now_A": 2.5, "over_the_lowest_form_eV": {"r²SCAN": 0.0}}], "formation_energy_eV": {"r²SCAN": 1.16, "PBEsol": 1.26, "RPBE": 1.01}, "main_hops": [{"hop": 1, "between_forms": ["A", "A"], "atoms_that_move_A": [["Cu", 2.47]], "Cu_at_the_top": {"neighbours_A": {"Cu": [2.34, 2.34, 2.34, 2.34, 2.71, 2.72, 2.72, 2.72]}, "next_atom_beyond_those_A": 3.31, "Voronoi_volume_A3": 14.4, "Bader_charge_e": 0.08}, "top_over_its_two_ends_eV": {"r²SCAN": [0.8, 0.8]}, "top_over_the_lowest_form_eV": {"r²SCAN": 0.8}}], "lowest_route_in_any_direction": {"hops_in_a_repeat": 1, "repeat_A": 2.53, "highest_hop": 1, "migration_barrier_eV": {"r²SCAN": 0.8, "PBEsol": 0.81, "RPBE": 0.69}}}, {"defect": "the Cu interstitial", "searched": {"PET-MAD": {"starts": 36, "forms": 2, "paths": 381}, "r²SCAN": {"forms": 1, "paths": 1, "further_tops_looked_at": 4}}, "forms": [{"form": "A", "Cu_atom_farthest_off_a_site": {"neighbours_A": {"Cu": [2.1, 2.23, 2.23, 2.23, 2.23, 2.5, 2.64, 2.64, 2.64, 2.64]}, "next_atom_beyond_those_A": 3.61, "Voronoi_volume_A3": 10.1, "from_the_nearest_Cu_site_A": 1.05, "Bader_charge_e": -0.12}, "host_atoms_well_off_their_sites": 2, "over_the_lowest_form_eV": {"r²SCAN": 0.0}}], "formation_energy_eV": {"r²SCAN": 3.5, "PBEsol": 3.62, "RPBE": 3.05}, "main_hops": [{"hop": 1, "between_forms": ["A", "A"], "atoms_that_move_A": [["Cu", 1.7], ["Cu", 1.7], ["Cu", 1.02], ["Cu", 1.01]], "Cu_at_the_top": {"neighbours_A": {"Cu": [2.13, 2.14, 2.21, 2.21, 2.32, 2.32, 2.59, 2.59]}, "next_atom_beyond_those_A": 3.11, "Voronoi_volume_A3": 10.1, "Bader_charge_e": -0.12}, "top_over_its_two_ends_eV": {"r²SCAN": [0.13, 0.13]}, "top_over_the_lowest_form_eV": {"r²SCAN": 0.13}}], "lowest_route_in_any_direction": {"hops_in_a_repeat": 2, "repeat_A": 7.15, "highest_hop": 1, "migration_barrier_eV": {"r²SCAN": 0.13, "PBEsol": 0.14, "RPBE": 0.12}}}], "at_the_boundary": [{"defect": "the Cu vacancy", "searched": {"PET-MAD": {"starts": 43, "forms": 11, "paths": 41}, "r²SCAN": {"forms": 8, "paths": 4}}, "forms": [{"form": "A", "emptiest_Cu_site_before_it_was_emptied": {"height_A": 0.6, "neighbours_A": {"Cu": [2.43, 2.43, 2.44, 2.46, 2.47, 2.47, 2.53, 2.53, 2.53, 2.53, 2.74]}, "next_atom_beyond_those_A": 3.39, "Voronoi_volume_A3": 11.6}, "nearest_atom_to_that_site_now_A": 2.33, "over_the_lowest_form_eV": {"r²SCAN": 0.0}}, {"form": "B", "emptiest_Cu_site_before_it_was_emptied": {"height_A": 2.15, "neighbours_A": {"Cu": [2.44, 2.44, 2.45, 2.49, 2.49, 2.51, 2.51, 2.53, 2.53, 2.53, 2.53]}, "next_atom_beyond_those_A": 3.38, "Voronoi_volume_A3": 11.5}, "nearest_atom_to_that_site_now_A": 2.31, "over_the_lowest_form_eV": {"r²SCAN": 0.04}}, {"form": "C", "emptiest_Cu_site_before_it_was_emptied": {"height_A": 3.03, "neighbours_A": {"Cu": [2.45, 2.46, 2.48, 2.48, 2.48, 2.48, 2.49, 2.49, 2.49, 2.53, 2.53]}, "next_atom_beyond_those_A": 3.4, "Voronoi_volume_A3": 11.4}, "nearest_atom_to_that_site_now_A": 2.36, "over_the_lowest_form_eV": {"r²SCAN": 0.06}}, {"form": "D", "emptiest_Cu_site_before_it_was_emptied": {"height_A": 1.02, "neighbours_A": {"Cu": [2.43, 2.43, 2.44, 2.5, 2.5, 2.53, 2.53, 2.62, 2.62, 2.65, 2.65, 2.68]}, "next_atom_beyond_those_A": 3.46, "Voronoi_volume_A3": 11.6}, "nearest_atom_to_that_site_now_A": 2.31, "over_the_lowest_form_eV": {"r²SCAN": 0.13}}, {"form": "E", "emptiest_Cu_site_before_it_was_emptied": {"height_A": 4.22, "neighbours_A": {"Cu": [2.47, 2.47, 2.48, 2.48, 2.49, 2.49, 2.49, 2.49, 2.53, 2.53, 2.61, 2.65]}, "next_atom_beyond_those_A": 3.26, "Voronoi_volume_A3": 11.2}, "nearest_atom_to_that_site_now_A": 2.37, "over_the_lowest_form_eV": {"r²SCAN": 0.17}}, {"form": "F", "emptiest_Cu_site_before_it_was_emptied": {"height_A": 1.58, "neighbours_A": {"Cu": [2.43, 2.43, 2.48, 2.48, 2.51, 2.51, 2.53, 2.53, 2.53, 2.53, 2.64, 2.68]}, "next_atom_beyond_those_A": 3.57, "Voronoi_volume_A3": 11.3}, "nearest_atom_to_that_site_now_A": 2.32, "over_the_lowest_form_eV": {"r²SCAN": 0.18}}, {"form": "G", "emptiest_Cu_site_before_it_was_emptied": {"height_A": 0.04, "neighbours_A": {"Cu": [2.43, 2.43, 2.47, 2.47, 2.53, 2.53, 2.53, 2.53, 2.62, 2.62, 2.65, 2.65]}, "next_atom_beyond_those_A": 3.39, "Voronoi_volume_A3": 11.5}, "nearest_atom_to_that_site_now_A": 2.33, "over_the_lowest_form_eV": {"r²SCAN": 0.19}}, {"form": "H", "emptiest_Cu_site_before_it_was_emptied": {"height_A": 3.16, "neighbours_A": {"Cu": [2.48, 2.48, 2.5, 2.5, 2.51, 2.51, 2.51, 2.51, 2.53, 2.53, 2.62, 2.65]}, "next_atom_beyond_those_A": 3.5, "Voronoi_volume_A3": 11.4}, "nearest_atom_to_that_site_now_A": 2.41, "over_the_lowest_form_eV": {"r²SCAN": 0.22}}], "formation_energy_eV": {"r²SCAN": 0.88, "PBEsol": 0.97, "RPBE": 0.75}, "main_hops": [{"hop": 1, "between_forms": ["B", "B"], "atoms_that_move_A": [["Cu", 2.44]], "Cu_at_the_top": {"height_A": 2.01, "neighbours_A": {"Cu": [2.33, 2.34, 2.41, 2.51, 2.52, 2.58, 2.58, 2.64, 2.64]}, "next_atom_beyond_those_A": 3.28, "Voronoi_volume_A3": 13.6, "Bader_charge_e": 0.05}, "top_over_its_two_ends_eV": {"r²SCAN": [0.24, 0.24]}, "top_over_the_lowest_form_eV": {"r²SCAN": 0.28}}, {"hop": 2, "between_forms": ["A", "B"], "atoms_that_move_A": [["Cu", 2.26]], "Cu_at_the_top": {"height_A": 1.44, "neighbours_A": {"Cu": [2.26, 2.37, 2.37]}, "next_atom_beyond_those_A": 2.73, "Voronoi_volume_A3": 14.5, "Bader_charge_e": 0.13}, "top_over_its_two_ends_eV": {"r²SCAN": [0.55, 0.51]}, "top_over_the_lowest_form_eV": {"r²SCAN": 0.55}}, {"hop": 3, "between_forms": ["B", "D"], "atoms_that_move_A": [["Cu", 2.2]], "Cu_at_the_top": {"height_A": 1.48, "neighbours_A": {"Cu": [2.37, 2.37, 2.38, 2.38]}, "next_atom_beyond_those_A": 2.64, "Voronoi_volume_A3": 14.3, "Bader_charge_e": 0.08}, "top_over_its_two_ends_eV": {"r²SCAN": [0.52, 0.43]}, "top_over_the_lowest_form_eV": {"r²SCAN": 0.55}}, {"hop": 4, "between_forms": ["A", "D"], "atoms_that_move_A": [["Cu", 2.22]], "Cu_at_the_top": {"height_A": 0.23, "neighbours_A": {"Cu": [2.3, 2.33, 2.46, 2.47, 2.56, 2.77, 2.85]}, "next_atom_beyond_those_A": 2.91, "Voronoi_volume_A3": 14.5, "Bader_charge_e": 0.09}, "top_over_its_two_ends_eV": {"r²SCAN": [0.6, 0.48]}, "top_over_the_lowest_form_eV": {"r²SCAN": 0.6}}], "lowest_route_along_[1-10]": {"hops_in_a_repeat": 1, "repeat_A": {"[1-10]": 2.53, "[22-1]": 0.0}, "highest_hop": 1, "migration_barrier_eV": {"r²SCAN": 0.28, "PBEsol": 0.28, "RPBE": 0.24}}, "lowest_route_along_[22-1]": {"hops_in_a_repeat": 6, "repeat_A": {"[1-10]": 2.53, "[22-1]": 10.73}, "highest_hop": 4, "migration_barrier_eV": {"r²SCAN": 0.6, "PBEsol": 0.61, "RPBE": 0.52}}}, {"defect": "the Cu interstitial", "searched": {"PET-MAD": {"starts": 108, "forms": 5, "paths": 70}, "r²SCAN": {"forms": 2, "paths": 2, "further_tops_looked_at": 8}}, "forms": [{"form": "A", "Cu_atom_farthest_off_a_site": {"height_A": 0.85, "neighbours_A": {"Cu": [2.19, 2.24, 2.24, 2.35, 2.36, 2.52, 2.53, 2.55, 2.75, 2.76]}, "next_atom_beyond_those_A": 3.04, "Voronoi_volume_A3": 10.7, "from_the_nearest_Cu_site_A": 1.11, "Bader_charge_e": -0.1}, "host_atoms_well_off_their_sites": 2, "over_the_lowest_form_eV": {"r²SCAN": 0.0}}, {"form": "B", "Cu_atom_farthest_off_a_site": {"height_A": 1.23, "neighbours_A": {"Cu": [2.26, 2.26, 2.33, 2.34, 2.35, 2.43, 2.43, 2.55, 2.56]}, "next_atom_beyond_those_A": 3.23, "Voronoi_volume_A3": 11.0, "from_the_nearest_Cu_site_A": 1.43, "Bader_charge_e": -0.09}, "host_atoms_well_off_their_sites": 5, "over_the_lowest_form_eV": {"r²SCAN": 0.4}}], "formation_energy_eV": {"r²SCAN": 1.74, "PBEsol": 1.82, "RPBE": 1.53}, "main_hops": [{"hop": 1, "between_forms": ["A", "A"], "atoms_that_move_A": [["Cu", 2.07], ["Cu", 1.72], ["Cu", 1.72], ["Cu", 0.98], ["Cu", 0.98]], "Cu_at_the_top": {"height_A": 2.22, "neighbours_A": {"Cu": [2.24, 2.24, 2.32, 2.35, 2.47, 2.47, 2.59]}, "next_atom_beyond_those_A": 3.07, "Voronoi_volume_A3": 12.2, "Bader_charge_e": -0.01}, "top_over_its_two_ends_eV": {"r²SCAN": [0.34, 0.34]}, "top_over_the_lowest_form_eV": {"r²SCAN": 0.34}}, {"hop": 2, "between_forms": ["A", "A"], "atoms_that_move_A": [["Cu", 2.07], ["Cu", 1.74], ["Cu", 1.25], ["Cu", 1.03]], "Cu_at_the_top": {"height_A": 1.14, "neighbours_A": {"Cu": [2.15, 2.22, 2.24, 2.3, 2.33, 2.4]}, "next_atom_beyond_those_A": 2.83, "Voronoi_volume_A3": 11.4, "Bader_charge_e": -0.04}, "top_over_its_two_ends_eV": {"r²SCAN": [0.48, 0.48]}, "top_over_the_lowest_form_eV": {"r²SCAN": 0.48}}], "lowest_route_along_[1-10]": {"hops_in_a_repeat": 1, "repeat_A": {"[1-10]": 5.06, "[22-1]": 0.0}, "highest_hop": 1, "migration_barrier_eV": {"r²SCAN": 0.34, "PBEsol": 0.37, "RPBE": 0.3}}, "lowest_route_along_[22-1]": {"hops_in_a_repeat": 2, "repeat_A": {"[1-10]": 2.53, "[22-1]": 10.73}, "highest_hop": 2, "migration_barrier_eV": {"r²SCAN": 0.48, "PBEsol": 0.49, "RPBE": 0.43}}}], "result": {"in the perfect crystal": {"carried_in_r²SCAN_by": "the Cu vacancy", "activation_energy_eV": {"r²SCAN": 1.96, "PBEsol": 2.07, "RPBE": 1.69}}, "along [1-10]": {"carried_in_r²SCAN_by": "the Cu vacancy", "activation_energy_eV": {"r²SCAN": 1.15, "PBEsol": 1.26, "RPBE": 0.99}}, "along [22-1]": {"carried_in_r²SCAN_by": "the Cu vacancy", "activation_energy_eV": {"r²SCAN": 1.48, "PBEsol": 1.58, "RPBE": 1.27}}, "easiest_direction_less_the_perfect_crystal_eV": {"r²SCAN": -0.81, "PBEsol": -0.81, "RPBE": -0.7}, "agreement": "The methods agree on the sign. In r²SCAN, PBEsol and RPBE the activation energy is lower along the boundary. They span 0.11 eV, or 14% of the largest.", "log10_rates": {"about": "The common logarithm of (kT/h) exp(−E/kT), per second, with that activation energy as E. The prefactor is assumed, and entropies and correlation are left out, so it may be off by a few powers of ten.", "at_100_C": {"easiest direction": {"r²SCAN": -2.6, "PBEsol": -4.1, "RPBE": -0.5, "spread": 3.6}, "perfect crystal": {"r²SCAN": -13.6, "PBEsol": -15.1, "RPBE": -9.9, "spread": 5.2}}, "at_400_C": {"easiest direction": {"r²SCAN": 4.5, "PBEsol": 3.7, "RPBE": 5.7, "spread": 2.0}, "perfect crystal": {"r²SCAN": -1.5, "PBEsol": -2.4, "RPBE": 0.5, "spread": 2.9}}}}, "structures": {"of": "the Cu vacancy, at the boundary, relaxed in r²SCAN", "cell_A": [[10.1135, 0.0, 0.0], [5.0567, 10.727, 0.0], [0.0, 0.0, 22.9923]], "boundary_at_z_A": 11.5, "symbols": "Cu Cu Cu Cu Cu Cu Cu Cu Cu Cu Cu Cu Cu Cu Cu Cu Cu Cu Cu Cu Cu Cu Cu Cu Cu Cu Cu Cu Cu Cu Cu Cu Cu Cu Cu Cu Cu Cu Cu Cu Cu Cu Cu Cu Cu Cu Cu Cu Cu Cu Cu Cu Cu Cu Cu Cu Cu Cu Cu Cu Cu Cu Cu Cu Cu Cu Cu Cu Cu Cu Cu Cu Cu Cu Cu Cu Cu Cu Cu Cu Cu Cu Cu Cu Cu Cu Cu Cu Cu Cu Cu Cu Cu Cu Cu Cu Cu Cu Cu Cu Cu Cu Cu Cu Cu Cu Cu Cu Cu Cu Cu Cu Cu Cu Cu Cu Cu Cu Cu Cu Cu Cu Cu Cu Cu Cu Cu Cu Cu Cu Cu Cu Cu Cu Cu Cu Cu Cu Cu Cu Cu Cu Cu Cu Cu Cu Cu Cu Cu Cu Cu Cu Cu Cu Cu Cu Cu Cu Cu Cu Cu Cu Cu Cu Cu Cu Cu Cu Cu Cu Cu Cu Cu Cu Cu Cu Cu Cu Cu Cu Cu Cu Cu Cu Cu Cu Cu Cu Cu Cu Cu Cu Cu Cu Cu Cu Cu Cu Cu Cu Cu Cu Cu Cu Cu Cu Cu Cu Cu Cu Cu Cu Cu Cu Cu", "lowest_form_A": [[0.63, 7.99, 0.04], [0.63, 4.64, 0.6], [0.63, 0.58, 1.02], [1.9, 6.6, 1.58], [0.63, 1.24, 21.41], [1.9, 5.94, 21.98], [1.9, 10.0, 22.39], [1.9, 2.62, 22.96], [3.16, 7.99, 0.04], [3.16, 4.64, 0.6], [3.16, 0.58, 1.02], [4.42, 6.6, 1.58], [3.16, 1.24, 21.41], [4.42, 5.94, 21.98], [4.42, 10.0, 22.39], [4.42, 2.62, 22.96], [5.69, 7.99, 0.04], [5.69, 4.64, 0.6], [5.69, 0.58, 1.02], [6.95, 6.6, 1.58], [5.69, 1.24, 21.41], [6.95, 5.94, 21.98], [6.95, 10.0, 22.39], [6.95, 2.62, 22.96], [8.22, 7.99, 0.04], [8.22, 4.64, 0.6], [8.22, 0.58, 1.02], [9.48, 6.6, 1.58], [8.22, 1.24, 21.41], [9.48, 5.94, 21.98], [9.48, 10.0, 22.39], [9.48, 2.62, 22.96], [1.9, 9.21, 2.02], [0.63, 2.74, 2.15], [0.63, 5.03, 3.03], [1.9, 0.83, 3.16], [0.63, 7.46, 3.58], [1.9, 3.25, 4.22], [0.63, 9.75, 4.31], [1.9, 5.72, 5.05], [0.63, 1.4, 5.25], [1.9, 8.03, 5.75], [0.64, 3.94, 6.25], [1.9, 10.34, 6.45], [0.64, 6.3, 7.2], [1.89, 2.08, 7.3], [0.64, 8.6, 7.92], [1.89, 4.49, 8.36], [0.64, 0.31, 8.52], [0.64, 2.52, 9.42], [1.9, 6.84, 9.49], [1.9, 9.47, 9.9], [0.64, 4.7, 10.52], [0.64, 8.11, 11.46], [1.88, 2.62, 11.57], [1.9, 6.09, 12.08], [1.91, 10.15, 12.51], [0.64, 4.1, 13.06], [0.64, 1.53, 13.57], [1.9, 7.98, 13.64], [1.9, 5.68, 14.5], [0.64, 9.89, 14.65], [1.9, 3.26, 15.08], [0.64, 7.46, 15.71], [1.9, 0.97, 15.82], [0.64, 5.0, 16.53], [1.9, 9.32, 16.73], [0.63, 2.68, 17.24], [1.9, 6.77, 17.74], [0.63, 0.37, 17.95], [1.9, 4.4, 18.68], [0.63, 8.63, 18.76], [1.9, 2.1, 19.41], [0.63, 6.2, 19.83], [1.9, 10.4, 19.96], [1.9, 8.11, 20.84], [0.63, 3.85, 20.98], [4.43, 9.21, 2.02], [3.16, 2.74, 2.15], [3.16, 5.03, 3.03], [4.42, 0.83, 3.17], [3.16, 7.46, 3.58], [4.42, 3.25, 4.23], [3.16, 9.75, 4.32], [4.42, 5.72, 5.05], [3.16, 1.4, 5.26], [4.43, 8.03, 5.76], [3.16, 3.94, 6.26], [4.43, 10.34, 6.46], [3.16, 6.3, 7.2], [4.43, 2.09, 7.28], [3.17, 8.6, 7.92], [4.43, 4.51, 8.35], [3.16, 0.31, 8.46], [3.15, 2.59, 9.37], [4.43, 6.86, 9.49], [4.44, 9.49, 9.92], [3.16, 4.74, 10.5], [3.17, 0.69, 10.86], [3.17, 8.12, 11.46], [4.42, 2.7, 11.54], [4.42, 6.09, 12.09], [4.47, 10.21, 12.46], [3.16, 4.11, 13.06], [3.16, 1.5, 13.52], [4.43, 8.01, 13.62], [4.43, 5.7, 14.5], [3.17, 9.9, 14.64], [4.43, 3.26, 15.06], [3.17, 7.47, 15.7], [4.43, 0.97, 15.8], [3.17, 5.0, 16.53], [4.43, 9.32, 16.73], [3.16, 2.69, 17.24], [4.43, 6.78, 17.73], [3.16, 0.37, 17.95], [4.43, 4.4, 18.68], [3.16, 8.63, 18.76], [4.43, 2.11, 19.41], [3.16, 6.2, 19.83], [4.42, 10.4, 19.96], [4.42, 8.11, 20.84], [3.16, 3.85, 20.98], [6.95, 9.21, 2.02], [5.69, 2.74, 2.15], [5.69, 5.03, 3.03], [6.95, 0.83, 3.17], [5.69, 7.46, 3.58], [6.95, 3.25, 4.23], [5.69, 9.75, 4.32], [6.96, 5.72, 5.05], [5.69, 1.4, 5.26], [6.96, 8.03, 5.76], [5.69, 3.94, 6.26], [6.95, 10.34, 6.46], [5.69, 6.32, 7.2], [6.96, 2.09, 7.28], [5.7, 8.61, 7.94], [6.96, 4.51, 8.35], [5.69, 0.31, 8.46], [5.69, 2.6, 9.36], [6.96, 6.86, 9.49], [6.95, 9.49, 9.92], [5.7, 4.76, 10.49], [5.69, 0.69, 10.88], [5.69, 8.11, 11.46], [6.96, 2.7, 11.54], [6.96, 6.09, 12.09], [6.92, 10.21, 12.46], [5.69, 4.12, 13.06], [5.69, 1.51, 13.52], [6.96, 8.01, 13.62], [6.96, 5.7, 14.5], [5.69, 9.91, 14.63], [6.96, 3.26, 15.06], [5.69, 7.47, 15.7], [6.96, 0.97, 15.8], [5.69, 5.0, 16.52], [6.95, 9.32, 16.73], [5.69, 2.69, 17.24], [6.95, 6.78, 17.73], [5.69, 0.37, 17.94], [6.95, 4.4, 18.68], [5.69, 8.63, 18.76], [6.95, 2.11, 19.41], [5.69, 6.2, 19.83], [6.95, 10.4, 19.97], [6.95, 8.11, 20.84], [5.69, 3.85, 20.97], [9.48, 9.21, 2.02], [8.22, 2.74, 2.15], [8.22, 5.03, 3.03], [9.48, 0.83, 3.16], [8.22, 7.46, 3.58], [9.48, 3.25, 4.22], [8.22, 9.75, 4.32], [9.48, 5.72, 5.05], [8.22, 1.4, 5.26], [9.48, 8.03, 5.75], [8.22, 3.94, 6.26], [9.48, 10.34, 6.45], [8.23, 6.3, 7.2], [9.5, 2.08, 7.3], [8.22, 8.6, 7.92], [9.5, 4.49, 8.36], [8.23, 0.31, 8.46], [8.23, 2.59, 9.37], [9.49, 6.84, 9.49], [9.49, 9.47, 9.9], [8.23, 4.74, 10.5], [8.22, 0.69, 10.86], [8.22, 8.12, 11.46], [9.51, 2.62, 11.57], [9.49, 6.09, 12.08], [9.47, 10.15, 12.51], [8.23, 4.11, 13.06], [8.22, 1.5, 13.52], [9.49, 7.98, 13.64], [9.49, 5.69, 14.5], [8.21, 9.9, 14.64], [9.48, 3.26, 15.08], [8.22, 7.47, 15.7], [9.48, 0.97, 15.82], [8.22, 5.0, 16.53], [9.48, 9.32, 16.73], [8.22, 2.68, 17.24], [9.48, 6.77, 17.74], [8.22, 0.37, 17.95], [9.48, 4.4, 18.68], [8.22, 8.63, 18.76], [9.48, 2.1, 19.41], [8.22, 6.2, 19.83], [9.48, 10.4, 19.96], [9.48, 8.11, 20.84], [8.22, 3.85, 20.98]], "top_of_the_easiest_route_A": [[0.63, 7.99, 0.04], [0.63, 4.64, 0.6], [0.63, 0.58, 1.02], [1.9, 6.6, 1.58], [0.63, 1.24, 21.41], [1.9, 5.94, 21.98], [1.9, 10.0, 22.39], [1.9, 2.62, 22.96], [3.16, 7.99, 0.04], [3.16, 4.64, 0.6], [3.16, 0.58, 1.02], [4.42, 6.6, 1.58], [3.16, 1.24, 21.41], [4.42, 5.94, 21.98], [4.42, 10.0, 22.39], [4.42, 2.62, 22.96], [5.69, 7.99, 0.04], [5.69, 4.64, 0.6], [5.69, 0.58, 1.02], [6.95, 6.6, 1.58], [5.69, 1.24, 21.41], [6.95, 5.94, 21.98], [6.95, 10.0, 22.39], [6.95, 2.62, 22.96], [8.22, 7.99, 0.04], [8.22, 4.64, 0.6], [8.22, 0.58, 1.02], [9.48, 6.6, 1.58], [8.22, 1.24, 21.41], [9.48, 5.94, 21.98], [9.48, 10.0, 22.39], [9.48, 2.62, 22.96], [1.9, 9.21, 2.02], [0.63, 2.74, 2.14], [0.63, 5.03, 3.03], [1.9, 0.83, 3.16], [0.63, 7.47, 3.58], [1.9, 3.25, 4.22], [0.63, 9.76, 4.32], [1.9, 5.74, 5.03], [0.62, 1.4, 5.23], [1.9, 8.04, 5.75], [0.63, 3.97, 6.22], [1.9, 10.35, 6.47], [0.63, 6.32, 7.18], [1.9, 2.12, 7.17], [0.64, 8.61, 7.93], [1.9, 4.52, 8.3], [0.65, 0.41, 8.48], [1.9, 6.81, 9.48], [1.9, 9.47, 9.9], [0.66, 4.54, 10.46], [0.62, 0.76, 10.87], [0.64, 8.08, 11.43], [1.9, 2.62, 11.82], [1.9, 6.02, 12.02], [1.9, 10.12, 12.5], [0.61, 4.13, 13.1], [0.61, 1.46, 13.58], [1.9, 7.94, 13.6], [1.9, 5.68, 14.5], [0.64, 9.86, 14.64], [1.9, 3.24, 15.07], [0.64, 7.46, 15.7], [1.9, 0.94, 15.82], [0.64, 4.98, 16.52], [1.9, 9.31, 16.74], [0.63, 2.67, 17.24], [1.9, 6.77, 17.73], [0.63, 0.36, 17.95], [1.9, 4.39, 18.67], [0.63, 8.62, 18.77], [1.9, 2.1, 19.41], [0.63, 6.19, 19.83], [1.9, 10.39, 19.97], [1.89, 8.11, 20.85], [0.63, 3.85, 20.98], [4.42, 9.21, 2.02], [3.16, 2.74, 2.14], [3.16, 5.03, 3.03], [4.43, 0.83, 3.16], [3.16, 7.47, 3.58], [4.43, 3.26, 4.22], [3.16, 9.76, 4.32], [4.44, 5.74, 5.04], [3.18, 1.4, 5.23], [4.43, 8.05, 5.76], [3.17, 3.97, 6.22], [4.44, 10.36, 6.48], [3.17, 6.32, 7.18], [4.4, 2.13, 7.3], [3.17, 8.61, 7.93], [4.41, 4.49, 8.34], [3.15, 0.41, 8.48], [1.91, 2.43, 9.49], [4.42, 6.84, 9.48], [4.44, 9.5, 9.9], [3.15, 4.54, 10.46], [3.18, 0.76, 10.87], [3.16, 8.08, 11.43], [4.43, 2.7, 11.56], [4.4, 6.05, 12.04], [4.44, 10.13, 12.49], [3.19, 4.13, 13.1], [3.19, 1.46, 13.58], [4.43, 7.96, 13.61], [4.44, 5.69, 14.51], [3.16, 9.86, 14.64], [4.44, 3.25, 15.08], [3.17, 7.46, 15.7], [4.44, 0.94, 15.81], [3.16, 4.98, 16.52], [4.43, 9.3, 16.74], [3.16, 2.67, 17.24], [4.43, 6.76, 17.73], [3.16, 0.36, 17.95], [4.42, 4.39, 18.68], [3.16, 8.62, 18.77], [4.42, 2.1, 19.41], [3.16, 6.19, 19.83], [4.42, 10.39, 19.97], [4.42, 8.11, 20.85], [3.16, 3.85, 20.98], [6.95, 9.21, 2.02], [5.69, 2.75, 2.14], [5.69, 5.03, 3.03], [6.95, 0.84, 3.17], [5.69, 7.47, 3.58], [6.95, 3.26, 4.23], [5.69, 9.76, 4.32], [6.96, 5.73, 5.06], [5.69, 1.41, 5.27], [6.96, 8.04, 5.76], [5.69, 3.95, 6.26], [6.96, 10.36, 6.47], [5.69, 6.32, 7.21], [6.96, 2.1, 7.31], [5.7, 8.64, 7.93], [6.96, 4.5, 8.35], [5.69, 0.33, 8.47], [5.64, 2.6, 9.37], [6.96, 6.87, 9.48], [6.96, 9.52, 9.91], [5.69, 4.76, 10.47], [5.7, 0.7, 10.89], [5.69, 8.08, 11.43], [6.96, 2.73, 11.52], [6.96, 6.07, 12.08], [6.96, 10.16, 12.49], [5.7, 4.12, 13.07], [5.7, 1.49, 13.51], [6.96, 7.97, 13.62], [6.96, 5.68, 14.51], [5.69, 9.86, 14.65], [6.96, 3.25, 15.06], [5.7, 7.46, 15.7], [6.96, 0.95, 15.8], [5.69, 4.98, 16.53], [6.96, 9.31, 16.75], [5.69, 2.67, 17.24], [6.96, 6.77, 17.74], [5.69, 0.36, 17.95], [6.96, 4.39, 18.68], [5.69, 8.62, 18.77], [6.95, 2.1, 19.42], [5.69, 6.19, 19.83], [6.95, 10.39, 19.97], [6.95, 8.11, 20.85], [5.69, 3.85, 20.98], [9.48, 9.21, 2.02], [8.22, 2.75, 2.14], [8.21, 5.04, 3.03], [9.48, 0.83, 3.16], [8.21, 7.47, 3.58], [9.48, 3.26, 4.22], [8.22, 9.76, 4.32], [9.48, 5.74, 5.04], [8.22, 1.41, 5.27], [9.48, 8.05, 5.76], [8.22, 3.95, 6.26], [9.48, 10.36, 6.48], [8.22, 6.32, 7.21], [9.51, 2.13, 7.3], [8.22, 8.63, 7.93], [9.51, 4.48, 8.34], [8.23, 0.33, 8.47], [8.28, 2.6, 9.37], [9.5, 6.84, 9.48], [9.48, 9.5, 9.9], [8.23, 4.76, 10.47], [8.22, 0.7, 10.89], [8.22, 8.08, 11.43], [9.48, 2.7, 11.56], [9.52, 6.05, 12.04], [9.48, 10.13, 12.49], [8.22, 4.12, 13.07], [8.21, 1.49, 13.51], [9.49, 7.96, 13.61], [9.48, 5.69, 14.51], [8.22, 9.86, 14.65], [9.48, 3.25, 15.08], [8.22, 7.46, 15.7], [9.48, 0.94, 15.81], [8.22, 4.98, 16.53], [9.48, 9.3, 16.74], [8.22, 2.67, 17.24], [9.48, 6.77, 17.73], [8.21, 0.36, 17.95], [9.48, 4.39, 18.68], [8.22, 8.62, 18.77], [9.48, 2.1, 19.41], [8.22, 6.19, 19.83], [9.48, 10.39, 19.97], [9.48, 8.11, 20.85], [8.22, 3.85, 20.98]]}, "run_times": ["search for forms and paths on the learned potential PET-MAD, 2 runs (215 to 217 atoms): 448 to 3,418 s each on 16 vCPUs (AMD EPYC).", "r²SCAN relaxations of forms, paths and saddles in the DFT code, 16 runs (215 to 217 atoms): 411 to 7,306 s each on 16 vCPUs (AMD EPYC, Intel Xeon).", "search for forms and paths on the learned potential PET-MAD, 11 runs (107 to 217 atoms): 3 to 1,938 s each on 8 vCPUs (AMD EPYC).", "r²SCAN single point, with a search for lower electronic states, in the DFT code, 20 runs (107 to 217 atoms): 30 to 61 s each on one H200.", "PBEsol stresses of the perfect crystal, for its lattice, in the DFT code (1 atoms): 4 s on 16 vCPUs (AMD EPYC).", "PBEsol single point, with a search for lower electronic states, in the DFT code, 5 runs (215 atoms): 1,041 to 1,390 s each on 16 vCPUs (AMD EPYC, Intel Xeon).", "RPBE stresses of the perfect crystal, for its lattice, in the DFT code (1 atoms): 5 s on 16 vCPUs (AMD EPYC).", "RPBE single point, with a search for lower electronic states, in the DFT code, 5 runs (215 atoms): 902 to 1,114 s each on 16 vCPUs (AMD EPYC).", "PBEsol single point, with a search for lower electronic states, in the DFT code, 4 runs (216 to 217 atoms): 32 to 37 s each on one H200.", "RPBE single point, with a search for lower electronic states, in the DFT code, 4 runs (216 to 217 atoms): 31 to 41 s each on one H200.", "r²SCAN relaxations of forms, paths and saddles in the DFT code, 5 runs (107 to 109 atoms): 63 to 643 s each on 8 vCPUs (AMD EPYC).", "PBEsol single point, with a search for lower electronic states, in the DFT code, 5 runs (107 to 109 atoms): 311 to 353 s each on 8 vCPUs (AMD EPYC).", "RPBE single point, with a search for lower electronic states, in the DFT code, 5 runs (107 to 109 atoms): 325 to 378 s each on 8 vCPUs (AMD EPYC).", "r²SCAN single point, with a search for lower electronic states, in the DFT code (109 atoms): 38 s on one H100.", "r²SCAN single point, with a search for lower electronic states, in the DFT code (108 atoms): 371 s on 16 vCPUs (AMD EPYC)."]}